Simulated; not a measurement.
{"formula": "Fr2HgF4", "space_group": "I4/mmm", "property": "orbital make-up of the electronic states", "method": {"name": "r²SCAN, with Löwdin's projections of the states", "program": "our DFT code", "known_error": "In our tests on 61 crystals, our DFT code and VASP agreed within 0.05 eV on a centre and 1 point on a share nine times in ten, but another choice of orbitals often changes a share by 10 to 60% of itself, and typically moves a centre by 0.1 eV, or by 0.3 for an early metal's d and 0.7 for a metal's p."}, "notes": ["Our DFT code projects the states on free atoms' orbitals, made orthogonal by Löwdin's method, and our own script averages over energy, so counts and shares are approximate.", "A shell's centre is the mean energy of the middle 80% of its filled states, over all its element's atoms, and its marks are the means around their 10% and 90% points. Its count includes its share of the bonds, so a formally empty shell has one too.", "What a shell has below the lowest energy that is counted, as in the 2s bands of N, O and F, is left out, so its count can be short.", "Energies are from the valence-band top, and states are counted down to −12 eV, or −17 for Hg 5d. A shell may have gaps between its marks, so its centre is a mean and needn't be a level. Weight in a distant band can pull a mark far out, and the centre too.", "The shares of the highest filled and the lowest empty state are means over any states that are degenerate with them. Those within 0.3 eV can differ, since a flatter band nearby can outweigh that state.", "These states are calculated without spin–orbit coupling, which would split Hg 5d.", "The remaining notes are on the crystal's structure and ground state.", "Nearly all the compounds of Fr from which the hull is built are copies of like elements' compounds, so a missing competing phase is likelier than usual.", "The gap of a halide in r²SCAN is typically 25 to 35% too narrow, by our tests.", "With spin–orbit coupling a gap in r²SCAN is usually too narrow, so it needn't be nearer the real one than the gap without."], "caution": "Some of these results are doubtful; see the notes after them.", "values": {"filled_shells": {"Hg 5d": {"electrons_per_atom": 9.9, "centre_eV": -4.18, "lower_mark_eV": -5.5, "upper_mark_eV": -1.3}, "F 2p": {"electrons_per_atom": 5.8, "centre_eV": -2.24, "lower_mark_eV": -4.8, "upper_mark_eV": -1.2}}, "shares_within_0.3_eV_of_the_valence_band_top_percent": {"F 2p": 65, "Hg 5d": 33, "the rest": 2}, "shares_within_0.3_eV_of_the_conduction_band_bottom_percent": {"F 2p": 17, "Hg 5d": 2, "the rest": 81}, "shares_of_the_highest_filled_state_percent": {"F 2p": 65, "Hg 5d": 35}, "shares_of_the_lowest_empty_state_percent": {"F 2p": 16, "Hg 5d": 2, "the rest": 82}}, "structure": {"cell": {"a": 4.682, "c": 14.849}, "sites": [["Fr", "4e", 0, 0, 0.3559], ["Hg", "2a", 0, 0, 0], ["F", "4c", 0, 0.5, 0], ["F", "4e", 0, 0, 0.1505]], "relaxed_in": "r²SCAN", "starting_structure": "a guess, made by putting other elements into another crystal's structure, with its cell estimated from like compounds, by learned potentials and a fit to DFT's volumes"}, "ground_state": {"method": "r²SCAN", "program": "our DFT code", "energy_above_hull_meV_per_atom": 0, "magnetic_order": "none"}, "notes_on_the_results": {"notes": ["The rest of the states lies in shells that aren't named, such as most elements' outer s, or in no orbital, as between the atoms. At the conduction-band bottom it is so large that the named shells are a poor description. Most metals' empty p shells aren't projected on, so their neighbours' counts and shares take in part of that weight."]}, "run_times": {"this_property": ["Our DFT code, r²SCAN single point with density of states (7 atoms, 6×6×6 k-mesh, 13×13×13 k-mesh for the density of states): 11 s on 16 vCPUs (Intel Xeon)."]}}